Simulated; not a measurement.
{"film": "amorphous In–Ga–Zn oxide (In:Ga:Zn = 3:1:2)", "defect": "one H in an oxygen vacancy", "series": "Single H atoms in oxygen vacancies in amorphous In–Ga–Zn oxide (In:Ga:Zn = 3:1:2), from site to site", "method": "Plane-wave PAW DFT in our DFT code, at the one k-point (¼, ¼, ¼) and at the film's own fixed lattice. r²SCAN found the structures, with the middle of a smooth cutoff at 330 eV in the searches and then at 540 eV. HSE06, DD-PBE0 and HISS are single points at those structures, at 510 eV. DD-PBE0 has 1/ε∞ = 0.26 of exact exchange, by the film's calculated ε∞, and HISS is a double range-separated hybrid. An even number of electrons was relaxed without spin, and then tested for a lower magnetic state in r²SCAN, but in the hybrids only at saddles with a narrow gap. \"HSE06, relaxed\" is no single point, but has each structure converged again in HSE06. At each charge DFT relaxed starting structures about the site, and for a full shell that stayed there a learned potential proposed more. The lowest form at the site was taken, which needn't be the lowest in the cell. Where hops were searched, it then settled, step by step, into any lower minimum that it reaches with its electrons kept, either over less than 0.2 eV or, if that minimum is no hop away, by a way no higher than its lowest hop. Values are for the settled form unless they say otherwise. Only forms with the H on metal were searched, and a hydroxyl beside trapped electrons may lie lower. Further electrons count as the defect's if a metal within 4.2 Å of the H has a good share of them, so their trap may be a new bond beside it. Some starts at −1 moved metals or an O by 1 to 3 Å to make room for one, and how fast such a form arises is unknown. The learned potential followed up only the first round of those starts, and only where that gave a new or lower form. A hop moves an O or H by over 1.5 Å to another site, or changes what an H is bonded to. It keeps any trapped electrons at every minimum and saddle on its way, and in r²SCAN has a barrier back of at least 0.15 eV. Its barrier is r²SCAN's highest saddle over the start, with no zero-point energy or correction for images. Where it has several, those within 0.1 eV of that one were tested too, and some lower ones, as where its prefactor is large. Its rate adds the waiting time over any of them that lengthens the wait by a quarter or more in some method. An untested one may still be the slowest. A rate is along that one way, and counts no time in any minimum but the start. A hop's end may fall further. A single hop may be undone, so these aren't the activation energies of diffusion. Climbing-image nudged elastic bands (NEBs) ran towards the likeliest neighbouring minima. A saddle was sought at each hump, and any that converged was relaxed down both sides, until saddles, or NEBs with no hump, joined the two ends, or a few rounds had run. The lowest hops found are given, with each sort of end in turn. Rates are from harmonic transition-state theory with quantum modes and no thermal expansion, times Skodje and Truhlar's tunnelling factor for a parabolic barrier. A prefactor is one saddle's rate divided by exp(−barrier/kT), so it includes the zero-point energy, which the barrier leaves out. Every method's rate has r²SCAN's prefactor, in which any other mode within 15 cm⁻¹ of zero counts as 15. The modes are the whole cell's, at the lower cutoff. Structures and charges are r²SCAN's. In, Ga and Zn count as bonded to O within 2.65, 2.35 and 2.5 Å, and to H within 2.45, 2.2 and 2.25. A bond to O is broken or made if it passes that by 0.15 Å on both sides. Coordinates are in Å from the O, the vacant site, the H or the middle of two H.", "film's_making": "The film is modelled by 7 cubic, periodic and stoichiometric cells of 168 atoms, with no surface and no hydrogen of their own. A learned potential cooled each from a melt, at 10 K/ps from 1,900 to 700 K, at no pressure. 1 more of this film's cells was dropped for beginning to crystallise. r²SCAN relaxed the cells to zero pressure, though a cube keeps a shear stress of about 1 GPa, and aged them: it put a vacancy (neutral, and +2) or a proton at each O, or a hydride beside each metal atom, relaxed, undid that and relaxed again, and kept any form that was over 0.04 eV lower with no O–O or metal–metal bond. A wider search can still find lower ones. A sputtered or ALD film isn't made so, and its structure may differ.", "known_errors": "At 34 sites r²SCAN's search was repeated with twice the effort and another seed. Of their 50 lowest barriers, 37 stayed within 0.05 eV. The rest moved by a median of 24%, and three several-fold, mostly as the defect began in another form. At the full cutoff and with opposite finite differences, 12 hops' r²SCAN prefactors moved by 0.08 of a decade (root mean square; 20%), but the harmonic approximation itself wasn't tested. Converged again in cells eight times as large, in r²SCAN at the lower cutoff, 61 barriers moved by 0.10 eV (root mean square; 12% of their mean), and most where the defect rearranges the film widely. Nine more had saddles whose filled level lay over r²SCAN's conduction edge or within 0.3 eV of it, and at least four of those ionised. Even with their electrons kept at the defect, the nine fell by 25% on average (17% in HSE06 at those structures), and two by over 75%. At the same structures, 31 r²SCAN barriers differed in VASP by 0.05 eV (root mean square; 6%). Against the RPA at the same structures, 36 barriers of defects with H were on average 12% lower in r²SCAN, and 7 to 8% in HSE06 and DD-PBE0, while HISS's scattered by 12%. For 24 of bare vacancies, the root mean square difference was 5% in HSE06 and DD-PBE0, 10% in r²SCAN and 14% in HISS.", "lab_check": "We found no measured barrier or rate that is known to be this defect's, so these values are unchecked. Models of films' anneals and transistors' drift that were built on like calculations have missed their tests against measurements.", "cell": {"atoms": "In36 Ga12 Zn24 O96", "side_Å": 12.87, "film's_density_g/cm³": 6.19}, "site": "cell 2, site 143 (In3Zn), an O that was chosen at random, apart from its cell's others", "charges": [{"charge": "+1", "start": {"vacant_O_site_in_the_perfect_film": {"its_metals_(and_how_many_O_each_has)": "Zn at 1.94 Å (4 O), In at 2.12 Å (5 O), In at 2.24 Å (6 O), In at 2.27 Å (6 O)", "Bader_charge_e": -1.29, "electron's_potential_energy_over_the_mean_at_O_eV": 0.15}, "hydrogen_is": "H on metal", "hydrogen": [{"nearest_O_Å": 2.639, "its_metals": "Zn at 1.68 Å (3 O), In at 1.84 Å (4 O)", "Bader_charge_e": -0.44}]}, "search": "76 relaxations at neighbouring places, 54 NEBs and 67 saddles", "ionising": "It can give electrons to the conduction band, as it becomes a hydroxyl. In r²SCAN the lowest such way found has its top 1.43 eV over the start. That is only an upper bound, and has no rate, since the band lies well over its true edge at this k-point.", "hops": [{"hop": "from H on metal to a hydroxyl", "saddles_on_the_way": 3, "H_moves_Å": [2.01], "film's_change": {"furthest_move": "O by 1.35 Å", "move_over_0.5_Å": "5 O, 1 Zn and 1 Ga", "bonds_broken": "4 In–O, 1 Ga–O and 1 Zn–O", "bonds_made": "3 In–O, 1 Ga–O and 2 Zn–O"}, "saddle": {"its_unstable_mode_moves_most": "H", "hydrogen": [{"nearest_O_Å": 1.415, "next_O_Å": 2.8, "between_those_O_Å": 3.18, "nearest_O's_metals": "Zn at 2.03 Å (4 O), In at 2.15 Å (6 O), Zn at 2.22 Å (4 O), In at 2.26 Å (6 O)", "its_metals": "In at 1.83 Å (4 O), Zn at 1.89 Å (4 O)", "Bader_charge_e": -0.04}], "atoms_within_3.5_Å_of_the_moving_H_xyz": "H 0.00 0.00 0.00; O 0.35 -0.26 -1.35; In -0.82 1.09 1.22; Zn 0.53 -1.80 0.24; Zn 1.56 1.35 -1.61; O -2.03 1.77 -0.77; O -1.18 -2.60 0.12; In -1.38 0.69 -2.47; O 2.42 -1.68 0.22; O 2.57 1.78 -0.05; O -0.18 3.08 0.92; O 0.09 2.39 -2.40; In 1.15 -1.39 -3.00", "imaginary_wavenumber_cm⁻¹": 1007}, "end": {"hydrogen_is": "a hydroxyl", "hydrogen": [{"nearest_O_Å": 0.973, "next_O_Å": 2.65, "between_those_O_Å": 3.35, "nearest_O's_metals": "Zn at 2.06 Å (4 O), In at 2.15 Å (6 O), In at 2.23 Å (6 O)", "Bader_charge_e": 0.5}], "trapped_electrons": {"of_the_highest_filled_level": "In with 4 O has 21% (and gains 0.72 e), Zn with 3 O has 11% (and gains 0.26 e)", "closest_of_those_metals": "In–Zn at 2.94 Å, against 3.18 in the perfect film"}}, "end_over_the_start_eV": {"r²SCAN": 0.19, "HSE06": -0.07, "DD-PBE0": -0.06, "HISS": -0.08, "HSE06, relaxed": -0.08}, "barrier_eV": {"r²SCAN": 1.0, "HSE06": 0.84, "DD-PBE0": 0.85, "HISS": 0.83, "HSE06, relaxed": 0.82}, "barrier's_range_across_methods": {"eV": 0.18, "percent_of_their_mean": 20}, "zero-point_change_eV": 0.0, "rates": {"100 °C": {"prefactor_THz": 4.8, "log10_of_the_rate_per_second": {"r²SCAN": -0.8, "HSE06": 1.3, "DD-PBE0": 1.2, "HISS": 1.5, "HSE06, relaxed": 1.6}, "range_in_decades": 2.4, "H's_rate_over_D's": 2.9}, "250 °C": {"prefactor_THz": 3.0, "log10_of_the_rate_per_second": {"r²SCAN": 2.9, "HSE06": 4.4, "DD-PBE0": 4.3, "HISS": 4.5, "HSE06, relaxed": 4.5}, "range_in_decades": 1.7, "H's_rate_over_D's": 2.0}, "400 °C": {"prefactor_THz": 2.5, "log10_of_the_rate_per_second": {"r²SCAN": 4.9, "HSE06": 6.1, "DD-PBE0": 6.0, "HISS": 6.2, "HSE06, relaxed": 6.2}, "range_in_decades": 1.3, "H's_rate_over_D's": 1.7}}}, {"hop": "from H on metal to a hydroxyl", "saddles_on_the_way": 2, "H_moves_Å": [1.41], "film's_change": {"furthest_move": "Ga by 0.74 Å", "move_over_0.5_Å": "1 Ga, 2 O and 2 Zn", "bonds_broken": "2 In–O, 1 Ga–O and 1 Zn–O", "bonds_made": "3 In–O and 1 Ga–O"}, "saddle": {"its_unstable_mode_moves_most": "H", "hydrogen": [{"nearest_O_Å": 1.423, "next_O_Å": 2.63, "between_those_O_Å": 3.15, "nearest_O's_metals": "Zn at 2.03 Å (3 O), In at 2.17 Å (6 O), In at 2.17 Å (6 O)", "its_metals": "Zn at 1.73 Å (3 O), In at 1.99 Å (4 O)", "Bader_charge_e": -0.04}], "atoms_within_3.5_Å_of_the_moving_H_xyz": "H 0.00 0.00 0.00; O -0.26 -1.24 -0.65; Zn 1.46 -0.20 -0.91; In 0.00 1.98 0.20; In -0.64 -2.20 1.26; O -1.46 1.52 -1.58; In -2.17 -0.64 -1.48; O -0.45 -0.54 2.67; O 1.28 0.83 -2.47; O -2.55 -1.10 0.84; O -2.02 2.24 0.89; O 0.76 2.26 2.27; In -2.37 0.52 2.26; In 1.45 0.37 2.96; O 3.29 -0.81 -0.74", "imaginary_wavenumber_cm⁻¹": 1220}, "end": {"hydrogen_is": "a hydroxyl", "hydrogen": [{"nearest_O_Å": 0.981, "next_O_Å": 2.49, "between_those_O_Å": 3.06, "nearest_O's_metals": "In at 2.25 Å (6 O), In at 2.25 Å (6 O), Zn at 2.27 Å (3 O)", "Bader_charge_e": 0.49}], "trapped_electrons": {"of_the_highest_filled_level": "In with 4 O has 16% (and gains 0.62 e), Zn with 3 O has 16% (and gains 0.38 e)", "closest_of_those_metals": "In–Zn at 2.61 Å, against 3.18 in the perfect film"}}, "end_over_the_start_eV": {"r²SCAN": 0.5, "HSE06": 0.35, "DD-PBE0": 0.36, "HISS": 0.47, "HSE06, relaxed": 0.31}, "barrier_eV": {"r²SCAN": 1.26, "HSE06": 1.21, "DD-PBE0": 1.23, "HISS": 1.36, "HSE06, relaxed": 1.22}, "barrier's_range_across_methods": {"eV": 0.15, "percent_of_their_mean": 12}, "zero-point_change_eV": -0.04, "rates": {"100 °C": {"prefactor_THz": 74.0, "log10_of_the_rate_per_second": {"r²SCAN": -3.2, "HSE06": -2.5, "DD-PBE0": -2.8, "HISS": -4.6, "HSE06, relaxed": -2.6}, "range_in_decades": 2.0, "H's_rate_over_D's": 3.5}, "250 °C": {"prefactor_THz": 30.0, "log10_of_the_rate_per_second": {"r²SCAN": 1.3, "HSE06": 1.8, "DD-PBE0": 1.6, "HISS": 0.3, "HSE06, relaxed": 1.8}, "range_in_decades": 1.5, "H's_rate_over_D's": 2.1}, "400 °C": {"prefactor_THz": 21.0, "log10_of_the_rate_per_second": {"r²SCAN": 3.9, "HSE06": 4.2, "DD-PBE0": 4.1, "HISS": 3.1, "HSE06, relaxed": 4.2}, "range_in_decades": 1.1, "H's_rate_over_D's": 1.8}}}, {"hop": "from H on metal to a hydroxyl", "saddles_on_the_way": 2, "H_moves_Å": [2.88], "film's_change": {"furthest_move": "In by 0.93 Å", "move_over_0.5_Å": "1 In", "bonds_broken": "1 In–O and 1 Zn–O", "bonds_made": "3 In–O"}, "saddle": {"its_unstable_mode_moves_most": "H", "hydrogen": [{"nearest_O_Å": 1.494, "its_metals": "In at 1.94 Å (4 O), Zn at 2.13 Å (3 O)", "Bader_charge_e": 0.01}], "atoms_within_3.5_Å_of_the_moving_H_xyz": "H 0.00 0.00 0.00; O 1.16 0.82 -0.47; In -1.83 0.30 0.55; Zn -0.58 -1.98 -0.51; Zn 0.47 0.61 -2.31; O -0.65 -1.03 -2.18; In 2.43 -0.79 0.17; O 1.39 -0.77 2.13; O -1.41 2.32 0.12; O 1.34 -2.56 -0.45; O -1.03 0.52 2.72; Zn 0.87 1.12 2.61; In 0.97 3.01 -0.08", "imaginary_wavenumber_cm⁻¹": 1195}, "end": {"hydrogen_is": "a hydroxyl", "hydrogen": [{"nearest_O_Å": 0.978, "next_O_Å": 2.29, "between_those_O_Å": 2.98, "nearest_O's_metals": "Zn at 2.03 Å (4 O), In at 2.26 Å (5 O), In at 2.39 Å (6 O)", "Bader_charge_e": 0.55}], "trapped_electrons": {"of_the_highest_filled_level": "In with 4 O has 19% (and gains 0.72 e), Zn with 3 O has 16% (and gains 0.31 e)", "closest_of_those_metals": "In–Zn at 2.63 Å, against 3.18 in the perfect film"}}, "end_over_the_start_eV": {"r²SCAN": 0.26, "HSE06": 0.21, "DD-PBE0": 0.23, "HISS": 0.43, "HSE06, relaxed": 0.22}, "barrier_eV": {"r²SCAN": 1.31, "HSE06": 1.41, "DD-PBE0": 1.44, "HISS": 1.73, "HSE06, relaxed": 1.43}, "barrier's_range_across_methods": {"eV": 0.42, "percent_of_their_mean": 29}, "zero-point_change_eV": -0.08, "rates": {"100 °C": {"prefactor_THz": 68.0, "log10_of_the_rate_per_second": {"r²SCAN": -3.8, "HSE06": -5.3, "DD-PBE0": -5.6, "HISS": -9.6, "HSE06, relaxed": -5.5}, "range_in_decades": 5.7, "H's_rate_over_D's": 3.6}, "250 °C": {"prefactor_THz": 22.0, "log10_of_the_rate_per_second": {"r²SCAN": 0.7, "HSE06": -0.3, "DD-PBE0": -0.5, "HISS": -3.4, "HSE06, relaxed": -0.4}, "range_in_decades": 4.1, "H's_rate_over_D's": 2.2}, "400 °C": {"prefactor_THz": 14.0, "log10_of_the_rate_per_second": {"r²SCAN": 3.4, "HSE06": 2.6, "DD-PBE0": 2.4, "HISS": 0.2, "HSE06, relaxed": 2.4}, "range_in_decades": 3.2, "H's_rate_over_D's": 1.8}}}]}], "note_on_the_runs": "A run of rough relaxations has up to four, with the time of all and the steps of the longest.", "run_times": ["rough r²SCAN relaxations of a search, in our DFT code, 34 runs (168 atoms): 276 to 789 s each on 8 vCPUs (AMD EPYC).", "rough r²SCAN bands, with their saddles and descents, in our DFT code, 54 runs (168 atoms): 135 to 2,118 s each on 8 vCPUs (AMD EPYC).", "r²SCAN saddle search and single point, in our DFT code, 4 runs (168 atoms): 203 to 287 s each on 8 vCPUs (AMD EPYC).", "single points in HSE06, DD-PBE0, HISS, with the search for lower states, in our DFT code, 6 runs (168 atoms): 42 to 109 s each on one H200.", "HSE06 saddle search and single point, in our DFT code, 3 runs (168 atoms): 35 to 48 s each on one H200.", "r²SCAN relaxation and single point, in our DFT code, 3 runs (168 atoms): 215 to 246 s each on 8 vCPUs (AMD EPYC).", "HSE06 relaxation and single point, in our DFT code, 3 runs (168 atoms): 24 to 27 s each on one H200.", "the whole cell's rough r²SCAN force constants, by finite differences, in our DFT code, 4 runs (168 atoms): 172 to 228 s each on one H200."]}